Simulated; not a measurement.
{"material": "Pm-3m SrTiO₃(110) on R-3m AgInO₂(01-12)", "family": "junctions of semiconductors and insulators", "design": {"substrate": "AgInO2", "film": "SrTiO3", "fit": 1}, "method": "One abrupt interface between two stoichiometric slabs in vacuum, at 0 K, with the film strained to the substrate. Indices are on the axes of each space group's standard setting. Each crystal was relaxed beforehand in r²SCAN+rVV10 in VASP. The learned potential PET-MAD ranked its faces and endings, and with D3 chose the arrangement, and but for magnetic metals and some other magnets set the film's thinning and inner displacements and each slab's far face, which DFT holds as they are. r²SCAN+rVV10 in our DFT code (PAW, 480 eV, dipole correction) relaxed up to 6 Å on each side of the interface, and the same atoms of each slab alone, for up to three pairs of endings. The values are those of the pair with the highest work of separation less the cost of its two cuts, which is the potential's less what the bare slabs gain in DFT. Band edges are those of the unstrained bulk crystals in HSE06, plus any spin–orbit shift from r²SCAN in VASP, lined up by the atoms' potentials in each slab's middle, and followed to the interface along any field there.", "check_against_measurements": {"summary": "The valence offsets were compared with published measurements on 103 pairs, whatever face was measured, and the conduction offsets on 40, many of them derived from measured gaps. They were 0.91 and 0.93 eV off (root mean square). Half of the valence offsets were within 0.38 eV, but 19 missed by over 1 eV, and the worst by 3.9 eV. Sorted afterwards, those with a face that is said to be made neutral by a partly filled plane, or with a warning of a field, did no better than predicting no change, and those with a gap of over 6 eV were about 1.2 eV off. The work and the dipole are unchecked. About a fifth of the library was added after this comparison: most of its magnets, ordered alloys and semimetals, every crystal of over 24 atoms, and those with Pr, Nd or a noble gas.", "properties": {"valence offset": {"bar": "missed, with a mean error in a change of 0.92 eV, against a bar of 0.35 and 1.76 for predicting no change", "least_change_taken_as_resolved": "0.95 eV"}, "conduction offset": {"bar": "missed, with a mean error in a change of 0.70 eV, against a bar of 0.35 and 1.42 for predicting no change", "least_change_taken_as_resolved": "0.95 eV"}}}, "known_limit": "Our DFT code often warns that a k-mesh, which is shifted off Γ, lacks the crystal's symmetry. For 107 bulk crystals with that warning, the HSE06 gaps were within 0.1 eV of VASP's. Its effect on the slabs is untested.", "warnings": ["Nothing tests how far the two crystals would react in time, or whether this interface could be grown. Other faces, endings or oxygen contents can give very different values."], "caution": "Some of these results are doubtful; see the notes after them.", "substrate": {"formula": "AgInO2", "space_group": "R-3m", "lattice_lengths_A": [3.275, 3.275, 18.912], "face": "(01-12)", "cells_in_the_ending": 1, "outer_planes_before_relaxing": "O, AgIn at 0.6 Å, O at 1.2 Å, O at 2.7 Å", "on_the_relaxed_bare_face": "each element's outermost atom lies at a depth of 0.0 Å for O, 0.6 Å for In and 0.7 Å for Ag", "hse06_gap_eV": 1.62, "r2scan_rvv10_gap_without_spin_orbit_coupling_eV": 0.7, "spin_orbit_coupling_included": true, "bare_ionisation_energy_eV": 6.28, "bare_electron_affinity_eV": 4.67}, "film": {"formula": "SrTiO3", "space_group": "Pm-3m", "lattice_lengths_A": [3.902, 3.902, 3.902], "face": "(110)", "cells_in_the_ending": 1, "outer_planes_before_relaxing": "O, SrTiO at 1.4 Å, O₂ at 2.8 Å (the cut goes through a plane of O₂, and leaves it partly filled, with O)", "on_the_relaxed_bare_face": "each element's outermost atom lies at a depth of 0.0 Å for O, 1.0 Å for Sr and 1.0 Å for Ti", "note": "The lattice lengths are the unstrained crystal's, and the bare levels the strained film's.", "hse06_gap_eV": 3.34, "r2scan_rvv10_gap_without_spin_orbit_coupling_eV": 2.27, "spin_orbit_coupling_included": true, "bare_ionisation_energy_eV": 7.16, "bare_electron_affinity_eV": 3.82}, "fit": "3 cells of SrTiO₃(110) on 3 of AgInO₂(01-12), with [1-11] along [01-1-1], in 64.7 Å² and 213 atoms; the film is strained by +2.8% and −2.6% in the plane and +0.1% along its normal", "values": {"valence_offset_eV": -0.88, "conduction_offset_eV": 0.84, "work_of_separation_J_per_m2": 1.23, "shortest_distance_across_A": 1.85, "interface_dipole_eV": -0.0, "alignment": "straddling (type I), with the lower conduction edge in AgInO₂ and the higher valence edge in AgInO₂"}, "standard_errors": {}, "definitions": {"valence_offset_eV": "The film's valence edge less the substrate's.", "conduction_offset_eV": "The film's conduction edge less the substrate's.", "work_of_separation_J_per_m2": "The energy to part the interface into two relaxed slabs, with the film still strained.", "shortest_distance_across_A": "The shortest distance between an atom of the substrate and one of the film.", "interface_dipole_eV": "How far joining raises the film's levels against the substrate's, from where a common vacuum level puts them."}, "search": ["the learned potential PET-MAD, with D3's dispersion, relaxed 32 placings, and has a work of separation of 1.23 J/m² for this one", "AgInO₂ ends, before relaxing and in one cell of its face, in O, AgIn at 0.6 Å, O at 1.2 Å, O at 2.7 Å", "SrTiO₃ ends, before relaxing and in one cell of its face, in O, SrTiO at 1.4 Å, O₂ at 2.8 Å (the cut goes through a plane of O₂, and leaves it partly filled, with O)"], "other_endings": [], "bonding": "shortest distance across 1.85 Å (Ti–O, the film's atom first); contacts within 1.17 times their covalent radii and 0.7 Å of both atoms' shortest: Ti–O 1.5 per nm² at 1.85 Å, O–In 4.6 per nm² at 2.10–2.39 Å, O–Ag 1.5 per nm² at 2.25 Å, Sr–O 3.1 per nm² at 2.54–2.62 Å, Ti–Ag 1.5 per nm² at 3.22 Å", "structure": {"cell_A": [[0.0, 6.582, 0.0], [-9.826, 0.0, 0.0], [0.0, 0.0, 56.0]], "symbols": "O Ag In O O Ag In O O Ag In O O Ag In O O Ag In O O Ag In O O Ag In O O Ag In O O Ag In O O Ag In O O Ag In O O Ag In O O Ag In O O Ag In O O Ag In O O Ag In O O Ag In O O Ag In O O Ag In O O Ag In O O Ag In O O Ag In O O Ag In O O Ag In O O Ag In O O Ag In O O Ag In O O Sr Ti O O O Sr Ti O O O Sr Ti O O O Sr Ti O O O Sr Ti O O O Sr Ti O O O Sr Ti O O O Sr Ti O O O Sr Ti O O O Sr Ti O O O Sr Ti O O O Sr Ti O O O Sr Ti O O O Sr Ti O O O Sr Ti O O O Sr Ti O O O Sr Ti O O O Sr Ti O O O Sr Ti O O O Sr Ti O O O Sr Ti O O", "substrate_atoms": 108, "positions_from_the_learned_potential_A": [[-6.55, 2.05, 6.57], [-6.55, 0.08, 7.26], [-4.91, 3.17, 7.21], [-6.55, 4.59, 7.67], [-4.91, 2.88, 9.34], [-4.91, 0.89, 9.93], [-6.55, 4.2, 9.84], [-4.91, 5.47, 10.46], [-6.55, 3.68, 11.97], [-6.55, 1.69, 12.57], [-4.91, 4.98, 12.57], [-6.55, 6.29, 13.16], [-4.91, 4.49, 14.69], [-4.91, 2.51, 15.28], [-6.55, 5.8, 15.28], [-4.91, 0.52, 15.88], [-6.55, 5.31, 17.41], [-6.55, 3.32, 18.0], [-4.91, 0.03, 18.0], [-6.55, 1.33, 18.6], [-4.91, 6.12, 20.12], [-4.91, 4.14, 20.72], [-6.55, 0.85, 20.72], [-4.91, 2.15, 21.32], [-6.55, 0.36, 22.84], [-6.55, 4.95, 23.44], [-4.91, 1.66, 23.44], [-6.55, 2.96, 24.03], [-4.9, 1.11, 25.55], [-4.86, 5.68, 26.21], [-6.55, 2.44, 26.12], [-4.89, 3.67, 26.84], [-6.71, 1.8, 28.14], [-6.51, 6.3, 28.61], [-5.01, 2.81, 28.89], [-6.38, 4.36, 29.48], [-3.28, 2.05, 6.57], [-3.27, 0.08, 7.26], [-1.64, 3.17, 7.21], [-3.28, 4.59, 7.67], [-1.64, 2.88, 9.34], [-1.64, 0.89, 9.93], [-3.28, 4.2, 9.84], [-1.64, 5.47, 10.46], [-3.28, 3.68, 11.97], [-3.28, 1.69, 12.57], [-1.64, 4.98, 12.57], [-3.28, 6.29, 13.16], [-1.64, 4.49, 14.69], [-1.64, 2.51, 15.28], [-3.28, 5.8, 15.28], [-1.64, 0.52, 15.88], [-3.28, 5.31, 17.41], [-3.28, 3.32, 18.0], [-1.64, 0.03, 18.0], [-3.28, 1.33, 18.6], [-1.64, 6.12, 20.12], [-1.64, 4.14, 20.72], [-3.28, 0.85, 20.72], [-1.64, 2.15, 21.32], [-3.28, 0.36, 22.84], [-3.28, 4.95, 23.44], [-1.64, 1.66, 23.44], [-3.28, 2.96, 24.03], [-1.62, 1.15, 25.54], [-1.62, 5.71, 26.06], [-3.26, 2.43, 26.17], [-1.7, 3.76, 26.81], [-3.18, 1.86, 28.27], [-2.9, 6.22, 28.51], [-1.61, 3.19, 29.02], [-3.65, 3.38, 30.4], [-0.0, 2.05, 6.57], [-9.83, 0.08, 7.26], [-8.19, 3.17, 7.21], [-0.0, 4.59, 7.67], [-8.19, 2.88, 9.34], [-8.19, 0.89, 9.93], [-9.83, 4.2, 9.84], [-8.19, 5.47, 10.46], [-9.83, 3.68, 11.97], [-9.83, 1.69, 12.57], [-8.19, 4.98, 12.57], [0.0, 6.29, 13.16], [-8.19, 4.49, 14.69], [-8.19, 2.51, 15.28], [-9.83, 5.8, 15.28], [-8.19, 0.52, 15.88], [-9.83, 5.31, 17.41], [-9.83, 3.32, 18.0], [-8.19, 0.03, 18.0], [-9.83, 1.33, 18.6], [-8.19, 6.12, 20.12], [-8.19, 4.14, 20.72], [-9.83, 0.85, 20.72], [-8.19, 2.15, 21.32], [-9.83, 0.36, 22.84], [0.0, 4.95, 23.44], [-8.19, 1.66, 23.44], [-9.83, 2.96, 24.03], [-8.22, 1.17, 25.52], [-8.17, 5.76, 26.06], [-0.01, 2.51, 26.15], [-8.16, 3.78, 26.67], [-9.8, 2.01, 28.25], [-9.8, 6.54, 28.48], [-8.17, 3.38, 28.8], [-0.06, 4.64, 29.2], [-5.45, 1.2, 49.43], [-6.39, 3.2, 48.35], [-6.21, 0.03, 48.38], [-4.87, 5.22, 48.5], [-7.37, 5.22, 47.13], [-5.68, 0.8, 46.84], [-4.7, 5.35, 45.57], [-7.96, 4.27, 45.63], [-6.41, 3.15, 45.62], [-5.58, 0.96, 44.23], [-7.21, 5.35, 44.23], [-6.39, 3.16, 42.85], [-6.39, 6.45, 42.85], [-4.76, 5.35, 42.85], [-7.21, 5.35, 41.47], [-5.58, 0.96, 41.47], [-4.76, 5.35, 40.09], [-8.03, 4.25, 40.09], [-6.39, 3.16, 40.09], [-5.58, 0.96, 38.71], [-7.21, 5.35, 38.71], [-6.39, 3.16, 37.33], [-6.39, 6.45, 37.33], [-4.76, 5.35, 37.33], [-7.22, 5.38, 35.93], [-5.58, 0.97, 35.97], [-4.74, 5.38, 34.64], [-7.98, 4.28, 34.55], [-6.39, 3.22, 34.65], [-5.91, 1.06, 33.29], [-7.33, 5.26, 33.1], [-6.22, 3.37, 31.89], [-6.37, 0.15, 31.82], [-4.81, 5.53, 31.99], [-5.56, 1.24, 30.65], [-8.73, 3.39, 49.43], [-9.67, 5.39, 48.35], [-9.49, 2.22, 48.38], [-8.15, 0.84, 48.5], [-0.82, 0.83, 47.13], [-8.96, 3.0, 46.84], [-7.98, 0.96, 45.57], [-1.41, 6.47, 45.63], [-9.69, 5.35, 45.62], [-8.85, 3.16, 44.23], [-0.66, 0.96, 44.23], [-9.67, 5.35, 42.85], [-9.67, 2.06, 42.85], [-8.03, 0.96, 42.85], [-0.66, 0.96, 41.47], [-8.85, 3.16, 41.47], [-8.03, 0.96, 40.09], [-1.48, 6.45, 40.09], [-9.67, 5.35, 40.09], [-8.85, 3.16, 38.71], [-0.66, 0.96, 38.71], [-9.67, 5.35, 37.33], [-9.67, 2.06, 37.33], [-8.03, 0.96, 37.33], [-0.7, 0.97, 35.91], [-8.85, 3.17, 36.02], [-8.04, 0.95, 34.7], [-1.43, 6.39, 34.48], [-9.67, 5.35, 34.63], [-8.97, 2.97, 33.38], [-0.79, 0.85, 33.07], [-9.76, 5.2, 31.67], [-9.42, 2.04, 31.84], [-8.23, 0.58, 31.54], [-8.39, 3.15, 30.88], [-2.18, 5.59, 49.43], [-3.12, 1.0, 48.35], [-2.93, 4.42, 48.38], [-1.6, 3.03, 48.5], [-4.1, 3.02, 47.13], [-2.41, 5.19, 46.84], [-1.43, 3.15, 45.57], [-4.69, 2.08, 45.63], [-3.14, 0.96, 45.62], [-2.3, 5.35, 44.23], [-3.94, 3.16, 44.23], [-3.12, 0.96, 42.85], [-3.12, 4.25, 42.85], [-1.48, 3.16, 42.85], [-3.94, 3.16, 41.47], [-2.3, 5.35, 41.47], [-1.48, 3.16, 40.09], [-4.76, 2.06, 40.09], [-3.12, 0.96, 40.09], [-2.3, 5.35, 38.71], [-3.94, 3.16, 38.71], [-3.12, 0.96, 37.33], [-3.12, 4.25, 37.33], [-1.48, 3.16, 37.33], [-3.9, 3.1, 35.95], [-2.36, 5.34, 35.95], [-1.45, 3.12, 34.65], [-4.7, 2.1, 34.57], [-3.23, 0.87, 34.43], [-2.14, 5.05, 33.21], [-4.0, 3.14, 33.17], [-3.12, 1.25, 31.73], [-3.24, 4.63, 31.7], [-1.18, 2.71, 31.12], [-2.32, 5.76, 30.65]], "relaxed_positions_A": [[-6.55, 2.05, 6.57], [-6.55, 0.08, 7.26], [-4.91, 3.17, 7.21], [-6.55, 4.59, 7.67], [-4.91, 2.88, 9.34], [-4.91, 0.89, 9.93], [-6.55, 4.2, 9.84], [-4.91, 5.47, 10.46], [-6.55, 3.68, 11.97], [-6.55, 1.69, 12.57], [-4.91, 4.98, 12.57], [-6.55, 6.29, 13.16], [-4.91, 4.49, 14.69], [-4.91, 2.51, 15.28], [-6.55, 5.8, 15.28], [-4.91, 0.52, 15.88], [-6.55, 5.31, 17.41], [-6.55, 3.32, 18.0], [-4.91, 0.03, 18.0], [-6.55, 1.33, 18.6], [-4.91, 6.12, 20.12], [-4.91, 4.14, 20.72], [-6.55, 0.85, 20.72], [-4.91, 2.15, 21.32], [-6.55, 0.36, 22.84], [-6.55, 4.95, 23.44], [-4.91, 1.66, 23.44], [-6.55, 2.96, 24.03], [-4.9, 1.11, 25.55], [-4.86, 5.69, 26.22], [-6.56, 2.44, 26.12], [-4.9, 3.69, 26.84], [-6.71, 1.8, 28.14], [-6.51, 6.3, 28.62], [-5.01, 2.82, 28.9], [-6.38, 4.37, 29.47], [-3.28, 2.05, 6.57], [-3.27, 0.08, 7.26], [-1.64, 3.17, 7.21], [-3.28, 4.59, 7.67], [-1.64, 2.88, 9.34], [-1.64, 0.89, 9.93], [-3.28, 4.2, 9.84], [-1.64, 5.47, 10.46], [-3.28, 3.68, 11.97], [-3.28, 1.69, 12.57], [-1.64, 4.98, 12.57], [-3.28, 6.29, 13.16], [-1.64, 4.49, 14.69], [-1.64, 2.51, 15.28], [-3.28, 5.8, 15.28], [-1.64, 0.52, 15.88], [-3.28, 5.31, 17.41], [-3.28, 3.32, 18.0], [-1.64, 0.03, 18.0], [-3.28, 1.33, 18.6], [-1.64, 6.12, 20.12], [-1.64, 4.14, 20.72], [-3.28, 0.85, 20.72], [-1.64, 2.15, 21.32], [-3.28, 0.36, 22.84], [-3.28, 4.95, 23.44], [-1.64, 1.66, 23.44], [-3.28, 2.96, 24.03], [-1.62, 1.15, 25.54], [-1.65, 5.72, 26.09], [-3.27, 2.43, 26.17], [-1.7, 3.77, 26.81], [-3.19, 1.86, 28.26], [-2.96, 6.22, 28.53], [-1.63, 3.22, 29.02], [-3.62, 3.41, 30.38], [-0.0, 2.05, 6.57], [-9.83, 0.08, 7.26], [-8.19, 3.17, 7.21], [0.0, 4.59, 7.67], [-8.19, 2.88, 9.34], [-8.19, 0.89, 9.93], [-9.83, 4.2, 9.84], [-8.19, 5.47, 10.46], [-9.83, 3.68, 11.97], [-9.83, 1.69, 12.57], [-8.19, 4.98, 12.57], [0.0, 6.29, 13.16], [-8.19, 4.49, 14.69], [-8.19, 2.51, 15.28], [-9.83, 5.8, 15.28], [-8.19, 0.52, 15.88], [-9.83, 5.31, 17.41], [-9.83, 3.32, 18.0], [-8.19, 0.03, 18.0], [-9.83, 1.33, 18.6], [-8.19, 6.12, 20.12], [-8.19, 4.14, 20.72], [-9.83, 0.85, 20.72], [-8.19, 2.15, 21.32], [-9.83, 0.36, 22.84], [0.0, 4.95, 23.44], [-8.19, 1.66, 23.44], [-9.83, 2.96, 24.03], [-8.22, 1.18, 25.52], [-8.18, 5.76, 26.07], [-0.02, 2.51, 26.16], [-8.17, 3.79, 26.67], [-9.82, 2.02, 28.25], [-9.83, 6.57, 28.51], [-8.18, 3.38, 28.81], [-0.06, 4.65, 29.2], [-5.44, 1.22, 49.43], [-6.38, 3.22, 48.35], [-6.2, 0.05, 48.38], [-4.86, 5.24, 48.49], [-7.36, 5.24, 47.13], [-5.67, 0.82, 46.83], [-4.69, 5.37, 45.57], [-7.95, 4.3, 45.63], [-6.4, 3.17, 45.61], [-5.56, 0.98, 44.23], [-7.2, 5.37, 44.23], [-6.38, 3.18, 42.85], [-6.38, 6.47, 42.85], [-4.74, 5.37, 42.85], [-7.2, 5.37, 41.47], [-5.56, 0.98, 41.47], [-4.74, 5.37, 40.09], [-8.02, 4.27, 40.09], [-6.38, 3.18, 40.09], [-5.56, 0.98, 38.71], [-7.2, 5.37, 38.71], [-6.38, 3.18, 37.33], [-6.38, 6.47, 37.33], [-4.74, 5.37, 37.33], [-7.2, 5.39, 35.93], [-5.57, 0.99, 35.96], [-4.73, 5.39, 34.64], [-7.96, 4.29, 34.55], [-6.38, 3.24, 34.64], [-5.9, 1.08, 33.28], [-7.31, 5.28, 33.1], [-6.22, 3.4, 31.9], [-6.35, 0.17, 31.81], [-4.79, 5.55, 31.99], [-5.54, 1.28, 30.65], [-8.71, 3.41, 49.43], [-9.65, 5.41, 48.35], [-9.47, 2.24, 48.38], [-8.13, 0.86, 48.49], [-0.81, 0.85, 47.13], [-8.94, 3.02, 46.83], [-7.96, 0.98, 45.57], [-1.4, 6.49, 45.63], [-9.68, 5.37, 45.61], [-8.84, 3.18, 44.23], [-0.65, 0.98, 44.23], [-9.66, 5.37, 42.85], [-9.66, 2.08, 42.85], [-8.02, 0.98, 42.85], [-0.65, 0.98, 41.47], [-8.84, 3.18, 41.47], [-8.02, 0.98, 40.09], [-1.47, 6.47, 40.09], [-9.66, 5.37, 40.09], [-8.84, 3.18, 38.71], [-0.65, 0.98, 38.71], [-9.66, 5.37, 37.33], [-9.66, 2.08, 37.33], [-8.02, 0.98, 37.33], [-0.69, 0.98, 35.9], [-8.84, 3.19, 36.01], [-8.03, 0.97, 34.69], [-1.41, 6.4, 34.48], [-9.66, 5.37, 34.63], [-8.96, 3.0, 33.37], [-0.78, 0.88, 33.07], [-9.74, 5.21, 31.67], [-9.41, 2.05, 31.84], [-8.21, 0.6, 31.54], [-8.38, 3.18, 30.88], [-2.16, 5.61, 49.43], [-3.1, 1.02, 48.35], [-2.92, 4.44, 48.38], [-1.58, 3.05, 48.49], [-4.08, 3.04, 47.13], [-2.39, 5.21, 46.83], [-1.41, 3.17, 45.57], [-4.67, 2.1, 45.63], [-3.12, 0.98, 45.61], [-2.29, 5.37, 44.23], [-3.92, 3.18, 44.23], [-3.1, 0.98, 42.85], [-3.1, 4.27, 42.85], [-1.47, 3.18, 42.85], [-3.92, 3.18, 41.47], [-2.29, 5.37, 41.47], [-1.47, 3.18, 40.09], [-4.74, 2.08, 40.09], [-3.1, 0.98, 40.09], [-2.29, 5.37, 38.71], [-3.92, 3.18, 38.71], [-3.1, 0.98, 37.33], [-3.1, 4.27, 37.33], [-1.47, 3.18, 37.33], [-3.89, 3.13, 35.94], [-2.35, 5.37, 35.94], [-1.43, 3.14, 34.65], [-4.68, 2.11, 34.56], [-3.22, 0.89, 34.42], [-2.12, 5.08, 33.21], [-3.99, 3.17, 33.15], [-3.09, 1.26, 31.73], [-3.22, 4.64, 31.7], [-1.17, 2.72, 31.12], [-2.3, 5.78, 30.65]], "largest_force_eV_per_A": 0.016}, "notes_on_the_results": {"warnings": ["SrTiO₃'s bare levels, and so the dipole, are those of its partly filled plane, and may be far from a real surface's. So may the line-up, where the crystals hardly bond.", "The joined cell has rearranged, moving an atom of O in AgInO₂ by 1.5 Å, and another search could end elsewhere.", "The crystals have begun to react or mix, and the values include that. These atoms have lost at least half of their shortest bonds to their own crystal, and are bonded to the other: 1 Ag of AgInO₂ (from O to O) and 1 O of SrTiO₃ (from Ti to In)."]}, "run_times": ["structure search with the learned potential PET-MAD and D3 (213 atoms): 628 s on 16 vCPUs (AMD EPYC).", "r²SCAN+rVV10 potentials and edges of a bulk crystal in our DFT code, 2 runs (4 to 5 atoms): 4 to 7 s each on 16 vCPUs (AMD EPYC, Intel Xeon).", "HSE06 band edges of a bulk crystal in our DFT code, 2 runs (4 to 5 atoms): 5 to 6 s each on 16 vCPUs (AMD EPYC, Intel Xeon).", "r²SCAN+rVV10 relaxation of a slab in our DFT code, 3 runs (105 to 213 atoms): 112 to 3,383 s each on 16 vCPUs (AMD EPYC, Intel Xeon).", "r²SCAN+rVV10 single point of a slab in our DFT code, 3 runs (105 to 213 atoms): 82 to 779 s each on 16 vCPUs (Intel Xeon)."]}